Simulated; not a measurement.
{"formula": "Sc3MnIn3Ge2", "space_group": "P-62m", "property": "orbital make-up of the electronic states", "method": {"name": "r²SCAN, with Löwdin's projections of the states", "program": "our DFT code", "known_error": "In our tests on 61 crystals, our DFT code and VASP agreed within 0.05 eV on a centre and 1 point on a share nine times in ten, but another choice of orbitals often changes a share by 10 to 60% of itself, and typically moves a centre by 0.1 eV, or by 0.3 for an early metal's d and 0.7 for a metal's p."}, "notes": ["Our DFT code projects the states on free atoms' orbitals, made orthogonal by Löwdin's method, and our own script averages over energy, so counts and shares are approximate.", "A shell's centre is the mean energy of the middle 80% of its filled states, over all its element's atoms, and its marks are the means around their 10% and 90% points. Its count includes its share of the bonds, so a formally empty shell has one too.", "Energies are from the Fermi level, and states are counted down to −12 eV, or −17 for Sc 3d, In 5s, In 5p, Ge 4s and Ge 4p. A shell may have gaps between its marks, so its centre is a mean and needn't be a level. Weight in a distant band can pull a mark far out, and the centre too.", "Densities of states are of both spins, and are converged to about 5%, except beside narrow peaks and in dips. Those at the Fermi level are averaged over about 0.1 eV, so beside a steep edge they take in its tail.", "The rest of the states lies in shells that aren't named, such as most elements' outer s, or in no orbital, as between the atoms. Most metals' empty p shells aren't projected on, so their neighbours' counts and shares take in part of that weight.", "The d shell of Sc is wide enough to take in part of the neighbours' states, so its weight in the filled states and at the Fermi level can be too high.", "These states are calculated without spin–orbit coupling, which would split In 5p.", "The remaining notes are on the crystal's structure and ground state.", "r²SCAN can give a metal moments that are too large, or that the real one lacks, and can choose the wrong order."], "values": {"filled_shells": {"Sc 3d": {"electrons_per_atom": 1.9, "centre_eV": -1.87, "lower_mark_eV": -5.8, "upper_mark_eV": -0.2}, "Mn 3d": {"electrons_per_atom": 5.7, "centre_eV": -2.62, "lower_mark_eV": -3.8, "upper_mark_eV": -0.7}, "In 5s": {"electrons_per_atom": 1.1, "centre_eV": -6.37, "lower_mark_eV": -9.8, "upper_mark_eV": -2.1}, "In 5p": {"electrons_per_atom": 2.4, "centre_eV": -3.54, "lower_mark_eV": -8.5, "upper_mark_eV": -1.0}, "Ge 4s": {"electrons_per_atom": 1.3, "centre_eV": -9.0, "lower_mark_eV": -10.6, "upper_mark_eV": -4.2}, "Ge 4p": {"electrons_per_atom": 3.2, "centre_eV": -3.09, "lower_mark_eV": -6.4, "upper_mark_eV": -1.1}}, "states_at_the_fermi_level_per_eV_per_atom": 0.45, "mean_states_per_eV_per_atom_in_ranges_from_the_fermi_level": {"−1.5 to 0 eV": 0.48, "−0.3 to 0 eV": 0.52, "0 to 0.3 eV": 0.27, "0 to 1.5 eV": 0.75}, "shares_at_the_fermi_level_percent": {"Sc 3d": 55, "Mn 3d": 19, "In 5p": 9, "Ge 4p": 7, "In 5s": 1, "the rest": 8}, "states_at_the_fermi_level_per_eV_per_atom_of_its_element": {"Sc 3d": 0.74, "Mn 3d": 0.77, "In 5s": 0.017, "In 5p": 0.12, "Ge 4s": 0.01, "Ge 4p": 0.15}}, "structure": {"cell": {"a": 7.198, "c": 4.03}, "sites": [["Sc", "3f", 0.4081, 0, 0], ["Mn", "1a", 0, 0, 0], ["In", "3g", 0.7477, 0, 0.5], ["Ge", "2d", "1/3", "2/3", 0.5]], "relaxed_in": "r²SCAN", "starting_structure": "a guess, made by putting other elements into a known structure and scaling its cell"}, "ground_state": {"method": "r²SCAN", "program": "our DFT code", "energy_above_hull_meV_per_atom": 120, "magnetic_order": "antiferromagnetic"}, "notes_on_the_results": {"notes": ["Within 1.5 eV of the Fermi level the density of states, per eV and atom and averaged over about 0.1 eV, is highest (1.14) at +0.85 eV. Within 1.5 eV of the Fermi level it is lowest (0.23) at +0.30 eV."]}, "run_times": {"this_property": ["Our DFT code, r²SCAN single point with density of states (18 atoms, 180 k-points, 968-point k-mesh for the density of states, spin-polarised): 84 s on 16 vCPUs (AMD EPYC)."]}}